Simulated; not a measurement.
{"film": "amorphous In₂O₃", "defect": "an added O₂ molecule", "series": "O₂ molecules in amorphous In₂O₃, from site to site", "method": "Plane-wave PAW DFT in our DFT code, at the one k-point (¼, ¼, ¼) and at the film's own fixed lattice. r²SCAN found the structures, with the middle of a smooth cutoff at 330 eV in the searches and then at 540 eV. HSE06, DD-PBE0 and HISS are single points at those structures, at 510 eV. DD-PBE0 has 1/ε∞ = 0.243 of exact exchange, by the film's calculated ε∞, and HISS is a double range-separated hybrid. An even number of electrons was relaxed without spin, and then tested for a lower magnetic state in r²SCAN, but not in the hybrids. \"HSE06, relaxed\" is no single point, but has each structure converged again in HSE06. At each charge DFT relaxed starting structures about the site. Where a first round of those gave a form of the wanted sort, with an even number of electrons, a learned potential proposed more. The lowest form of that sort was taken, which needn't be the lowest in the cell. Where hops were searched, it then settled, step by step, into any lower minimum that it reaches with its charge kept, either over less than 0.2 eV or, if that minimum is no hop away, by a way no higher than its lowest hop. The film wasn't annealed about it. The two added O stay bonded: as a molecule at 0, a superoxide at −1 and a peroxide at −2. Unlike other even forms, the molecule was relaxed with spin, as a triplet, and has to keep at least 1.4 of its spin of 2 on its own atoms. Two separate added O may lie lower, and so may the charge −4, as two oxide ions. The first starts lay within about 3.5 Å of the chosen O, and were followed wherever they relaxed to. No dispersion correction was added, which would lower a molecule's energy in the film. Its turning and rattling are treated as harmonic vibrations, which is crude in a wide void. A hop moves the defect by over 1.5 Å, or changes which anions are bonded to each other. It keeps its charge all the way, and in r²SCAN has a barrier back of at least 0.15 eV. Ways on which the charge leaves for a band weren't aimed at, and don't count. A hop may only cross the void that it's in, and leaving that can take several times as much, so the lowest doesn't show how mobile it is. It starts beside its cell's widest void, so the barriers to leaving that are probably higher than those between narrower places. Only the triplet's moves to other voids were aimed at, and at most sites only to those in which the molecule has at least 1.6 of its spin. That shuts out narrow voids, and any where it shares its spin with the film's O. A way counts if it keeps 1.4 at every minimum, though it may have less at a saddle. Splitting, or bonding to the film's O as a singlet, may be easier. A hop's barrier is r²SCAN's highest saddle over the start, with no zero-point energy or correction for images. Where it has several, those within 0.1 eV of that one were tested too, and some lower ones, as where its prefactor is large. Its rate adds the waiting time over any of them that lengthens the wait by a quarter or more in some method. An untested one may still be the slowest. A rate is along that one way, and counts no time in any minimum but the start. A hop's end may fall further. A single hop may be undone, so these aren't the activation energies of diffusion. Climbing-image nudged elastic bands (NEBs) ran towards the likeliest neighbouring minima. A saddle was sought at each hump, and any that converged was relaxed down both sides, until saddles, or NEBs with no hump, joined the two ends, or a few rounds had run. The lowest hops found are given, with each sort of end in turn. Rates are from harmonic transition-state theory with quantum modes and no thermal expansion, times Skodje and Truhlar's tunnelling factor for a parabolic barrier. A prefactor is one saddle's rate divided by exp(−barrier/kT), so it includes the zero-point energy, which the barrier leaves out. Every method's rate has r²SCAN's prefactor, in which any other mode within 15 cm⁻¹ of zero counts as 15. The modes are the whole cell's, at the lower cutoff. Structures and charges are r²SCAN's. A way that was still unjoined after a few rounds of NEBs was dropped, unless those put it under every joined hop, in which case more were run. In, Ga and Zn count as bonded to O, F or N within 2.65, 2.35 and 2.5 Å, and to Cl within 0.35 more. Two anions are bonded within 2.1 Å, or 2.3 with Cl. A metal's count of O leaves out an added O₂. Its bond to O is broken or made if it passes that length by 0.15 Å on both sides.", "film's_making": "The film is modelled by 7 cubic, periodic and stoichiometric cells of 180 atoms, with no surface and no hydrogen of their own. A learned potential cooled each from a melt, at 30 K/ps from 1,900 to 700 K, at no pressure. Most compositions were cooled more slowly, but those like this one then tend to crystallise. 5 more of this film's cells were dropped for beginning to crystallise. r²SCAN relaxed the cells to zero pressure, though a cube keeps a shear stress of about 1 GPa, and aged them: it put a vacancy (neutral, and +2) or a proton at each O, or a hydride beside each metal atom, relaxed, undid that and relaxed again, and kept any form that was over 0.04 eV lower with no O–O or metal–metal bond. A wider search can still find lower ones. A sputtered or ALD film isn't made so, and its structure may differ.", "known_errors": "At 14 sites of seven such defects in two compositions, r²SCAN's search was repeated with about twice the starts and paths. Two, of F and Cl in an O's place, found lower starts and hadn't ended. Of the others' 14 lowest barriers, eight stayed within 0.05 eV, and six fell, by 3 to 23%, so a lower hop is often missed. Converged again in cells four times as large, in r²SCAN at the lower cutoff, 13 barriers moved by 0.06 eV (root mean square; 4% of their mean), and one of them by about 20%. Another, which moves 26 atoms, didn't converge there. At the same structures, 94 r²SCAN barriers, none of them O₂'s, differed in VASP by 0.05 eV (root mean square; 4% of their mean), and the oxide ion's by 9%. Against the RPA at the same structures, 131 barriers of F, Cl, N₂ and the oxide ion differed by 8% in r²SCAN, 4% in HSE06, 5% in DD-PBE0 and 14% in HISS (root mean squares, over their mean of 1.3 eV). These defects' prefactors weren't tested, and nor was the harmonic approximation.", "lab_check": "We know of no measured barrier or rate that is surely this defect's, so these values are unchecked.", "cell": {"atoms": "In72 O108", "side_Å": 13.46, "film's_density_g/cm³": 6.77}, "site": "cell 3, site 151, an O that was chosen beside its cell's widest void", "charges": [{"charge": "0", "start": {"it_is": "a triplet O₂ molecule", "bonds": ["O–O at 1.232 Å"], "its_anions": [{"atom": "O", "its_metals_(and_how_many_O_each_has)": "In at 2.62 Å (5 O), In at 2.64 Å (5 O)", "Bader_charge_e": -0.2, "spin": 0.75}, {"atom": "O", "its_metals_(and_how_many_O_each_has)": "none", "Bader_charge_e": -0.05, "spin": 0.92}]}, "other_charges'_lowest_forms,_with_electrons_at_the_conduction_edge": {"−1": {"away_Å": 0.4, "over_this_start,_with_that_move_but_no_barrier_eV": {"r²SCAN": -0.28, "HSE06": -0.43, "DD-PBE0": -0.71, "HISS": -0.92, "HSE06, relaxed": -0.44}}, "−2": {"away_Å": 2.7, "over_this_start,_with_that_move_but_no_barrier_eV": {"r²SCAN": -0.46, "HSE06": -0.4, "DD-PBE0": -0.97, "HISS": -1.04, "HSE06, relaxed": -0.48}}}, "search": "12 relaxations at neighbouring places, 5 NEBs and 3 saddles, some of which may be the same", "hops": "None with a converged saddle, and its charge and spin kept all the way, was found within about 3.5 eV, which doesn't show that there is none.", "notes": ["In r²SCAN, HSE06, DD-PBE0, HISS and relaxed HSE06, another charge's lowest form lies under this one, so it may sooner change its charge in a film that has free electrons. Doing so in place may take more."]}], "note_on_the_runs": "A run of rough relaxations has up to four, with the time of all and the steps of the longest.", "run_times": ["rough r²SCAN relaxations of a search, in our DFT code, 3 runs (182 atoms): 1,583 to 4,272 s each on 8 vCPUs (AMD EPYC, Intel Xeon).", "rough r²SCAN bands, with their saddles and descents, in our DFT code, 5 runs (182 atoms): 430 to 8,909 s each on 8 vCPUs (AMD EPYC, AMD EPYC 9755)."]}